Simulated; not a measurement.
{"property": "segregation of a dopant, solute or vacancy to a planar fault", "host": "Ta", "host_structure": "bcc", "fault": "coherent twin boundary on (1 1 2)", "guest": "Ga on a site of Ta", "series": ["Guests on sites of Ta at the coherent twin boundary on (1 1 2) in bcc Ta"], "definition": "A segregation energy is that of the cell with the guest at a site, less that with it at the reference, 8.8 Å from the fault's middle. A negative one means that the fault binds the guest. The crystal is mirrored across the boundary. As the clean fault relaxed, its two sides moved 0.5 Å sideways from the ideal structure's.", "method": "r²SCAN, with plane waves and PAW, in a fixed periodic cell of 156 sites, in which the faults lie 18 Å apart and the guest 9.3 Å from its images. The learned potential PET-MAD, which knows no charge, relaxed 15 starts, with the guest or its neighbours pushed off each site. r²SCAN relaxed every atom, from each ideal site, keeping each start's symmetry, with each grain's centre held sideways. The plane waves faded out smoothly about a cutoff of 360 eV, with Gaussian smearing of 0.2 eV, and energies are taken to zero width. It was relaxed on 4×4×1 k-points, and its energy is on 7×6×2 (generalised). The DFT code's search for lower electronic states ran on each final structure, on the coarser mesh, and included magnetic ones. PBEsol and RPBE repeated the main sites as single points on r²SCAN's structures, at 300 and 300 eV. The structures were scaled by 0.993 for PBEsol and 1.010 for RPBE, which brings the pure host to that functional's own volume. There is no spin–orbit coupling, and no vibration or temperature. Neighbours are listed out to 3.49 Å, or to 1.22 times the nearest one's distance if that is more.", "known_errors": "These segregation energies haven't been checked against measurements. Wider or longer cells, or denser k-meshes, moved the energies of ten substitutional solutes in nonmagnetic elemental metals by 0.005 eV (5%) on average, and at most by 0.02. Larger cells weren't tried in compounds. A search with three times the starts and no symmetry changed one of 13 cases drawn at random, none of them an interstitial, by over 0.01 eV. That was Ni in TiN, by 0.06, which can leave its site in several directions. A metal's expansion is an estimate, corrected by the finer mesh's stress and a guessed stiffness, and can differ by 0.05 Å from its relaxed structure's.", "doubts": ["Some of these results are doubtful; see the notes after them."], "segregation_energy_on_the_site_nearest_the_fault's_middle_eV": {"r2SCAN": -0.086, "PBEsol": -0.123, "RPBE": -0.091}, "agreement": "The methods agree on the sign. They span 0.037, or 37% of their mean size.", "sites": [{"height_ang": -0.67, "segregation_energy_eV": {"r2SCAN": -0.086, "PBEsol": -0.123, "RPBE": -0.091}, "r2SCAN": {"without_the_guest": {"neighbours_ang": "1 Ta at 2.810, 2 Ta at 2.856, 2 Ta at 2.862, 1 Ta at 2.909, 4 Ta at 3.054, 1 Ta at 3.258, 2 Ta at 3.385", "bader_charge_e": 0.02}, "neighbours_ang": "1 Ta at 2.827, 1 Ta at 2.832, 2 Ta at 2.846, 1 Ta at 2.865, 1 Ta at 2.873, 2 Ta at 3.031, 2 Ta at 3.098, 1 Ta at 3.185, 2 Ta at 3.354", "move_off_the_site_ang": 0.09, "bader_charge_e": -0.74, "segregation_on_the_coarser_mesh_eV": -0.072}}, {"height_ang": -2.08, "segregation_energy_eV": {"r2SCAN": -0.057, "PBEsol": -0.07, "RPBE": -0.064}, "r2SCAN": {"without_the_guest": {"neighbours_ang": "1 Ta at 2.810, 1 Ta at 2.824, 2 Ta at 2.843, 2 Ta at 2.856, 2 Ta at 2.862, 1 Ta at 3.281, 2 Ta at 3.289, 2 Ta at 3.385", "bader_charge_e": -0.04}, "neighbours_ang": "1 Ta at 2.802, 2 Ta at 2.815, 2 Ta at 2.835, 1 Ta at 2.857, 2 Ta at 2.907, 1 Ta at 3.127, 2 Ta at 3.271, 2 Ta at 3.411", "move_off_the_site_ang": 0.15, "bader_charge_e": -0.8, "segregation_on_the_coarser_mesh_eV": -0.03}}, {"height_ang": -3.38, "segregation_energy_eV": {"r2SCAN": 0.091}, "r2SCAN": {"without_the_guest": {"neighbours_ang": "2 Ta at 2.843, 3 Ta at 2.862, 2 Ta at 2.868, 1 Ta at 2.909, 1 Ta at 3.258, 2 Ta at 3.289, 2 Ta at 3.301, 1 Ta at 3.318", "bader_charge_e": 0.02}, "neighbours_ang": "3 Ta at 2.853, 2 Ta at 2.881, 2 Ta at 2.895, 1 Ta at 2.905, 3 Ta at 3.244, 1 Ta at 3.314, 2 Ta at 3.343", "move_off_the_site_ang": 0.04, "bader_charge_e": -0.74, "segregation_on_the_coarser_mesh_eV": 0.103}}, {"height_ang": -7.44, "segregation_energy_eV": {"r2SCAN": -0.026}, "r2SCAN": {"without_the_guest": {"neighbours_ang": "7 Ta at 2.862, 1 Ta at 2.866, 3 Ta at 3.302, 3 Ta at 3.309", "bader_charge_e": 0.0}, "neighbours_ang": "4 Ta at 2.873, 4 Ta at 2.880, 1 Ta at 3.291, 3 Ta at 3.308, 2 Ta at 3.315", "move_off_the_site_ang": 0.01, "bader_charge_e": -0.76, "segregation_on_the_coarser_mesh_eV": -0.017}}, {"height_ang": -8.79, "role": "the reference", "stands_at_eV": 0.0, "r2SCAN": {"without_the_guest": {"neighbours_ang": "8 Ta at 2.862, 6 Ta at 3.307", "bader_charge_e": 0.0}, "neighbours_ang": "2 Ta at 2.870, 6 Ta at 2.878, 2 Ta at 3.293, 4 Ta at 3.315", "move_off_the_site_ang": 0.0, "bader_charge_e": -0.76}}], "relaxation_volume_at_the_reference_from_the_cell's_pressure_r2SCAN_ang3": -2.8, "clean_fault_r2SCAN": {"energy_mJ_per_m2": 255, "expansion_along_the_normal_ang": 0.04, "volume_for_each_site_ang3": 18.09}, "perfect_crystal_r2SCAN": {"space_group": "Im-3m (229)", "unstrained_cell_to_which_the_indices_refer": {"a_ang": 3.305, "b_ang": 3.305, "c_ang": 3.305, "alpha": 90.0, "beta": 90.0, "gamma": 90.0}, "bulk_modulus_at_fixed_shape_and_sites_GPa": 200}, "structures_r2SCAN": {"about": "The atoms are those nearest the guest, in Å from it, with z along the fault's normal.", "cell_ang": [[0.0, -9.348, 0.0], [8.587, 4.674, 0.0], [0.0, 0.0, 35.15]], "at_a_height_of_-0.67_ang": ["Ga 0.000 0.000 0.000", "Ta -0.471 0.000 2.788", "Ta -2.831 0.000 0.077", "Ta 0.882 -2.355 -1.331", "Ta 0.882 2.355 -1.331", "Ta -1.039 0.000 -2.670", "Ta 2.870 0.000 0.131", "Ta -1.380 2.305 1.404", "Ta -1.380 -2.305 1.404", "Ta 1.497 -2.309 1.424", "Ta 1.497 2.309 1.424", "Ta 1.834 0.000 -2.603", "Ta -1.989 2.354 -1.326", "Ta -1.989 -2.354 -1.326", "Ta 2.403 0.000 2.893", "Ta -3.367 0.000 2.820", "Ta 3.734 -2.333 -1.289", "Ta 3.734 2.333 -1.289", "Ta -0.056 -2.343 -3.981", "Ta -0.056 2.343 -3.981", "Ta 0.022 4.674 0.080", "Ta -3.876 0.000 -2.620", "Ta 0.435 -2.320 4.122", "Ta 0.435 2.320 4.122", "Ta -4.236 2.334 1.440", "Ta -4.236 -2.334 1.440"], "at_the_reference": ["Ga 0.000 0.000 0.000", "Ta 0.963 0.000 2.704", "Ta -0.963 0.000 -2.704", "Ta 0.957 -2.351 -1.353", "Ta -0.957 2.351 1.353", "Ta 0.957 2.351 -1.353", "Ta -0.957 -2.351 1.353", "Ta 2.879 0.000 -0.001", "Ta -2.879 0.000 0.001", "Ta 1.897 0.000 -2.691", "Ta -1.897 0.000 2.691", "Ta 1.920 -2.342 1.348", "Ta -1.920 2.342 -1.348", "Ta 1.920 2.342 1.348", "Ta -1.920 -2.342 -1.348", "Ta 0.009 -2.340 4.035", "Ta -0.010 -2.340 -4.035", "Ta 0.009 2.340 4.035", "Ta -0.010 2.340 -4.035", "Ta 3.818 0.000 2.690", "Ta -3.818 0.000 -2.690", "Ta -3.813 2.344 1.339", "Ta 3.813 -2.344 -1.339", "Ta -3.813 -2.344 1.339", "Ta 3.813 2.344 -1.339", "Ta 0.000 -4.674 0.000"]}, "notes_on_the_results": {"doubts": ["The two farthest sites differ by 0.026 eV, or 29% of the largest energy near the fault, so the reference is that uncertain."]}, "run_times": ["r²SCAN relaxation of the perfect crystal, in the DFT code (1 atoms): 18 s on 8 vCPUs (AMD EPYC).", "a search of a boundary's structures on the learned potential PET-MAD (26 atoms): 58 s on 16 vCPUs (AMD EPYC).", "r²SCAN relaxation of a fault, with single points of it and of the perfect crystal, in the DFT code, in which at least one calculation stopped for want of memory (26 atoms): 2,275 s on 16 vCPUs (AMD EPYC).", "a search of a guest's sites and forms on the learned potential PET-MAD (156 atoms): 42 s on 16 vCPUs (AMD EPYC).", "r²SCAN runs of the wide cell without a guest, in the DFT code, 2 runs (156 atoms): 309 to 1,662 s each on 16 vCPUs (AMD EPYC).", "r²SCAN relaxation and single point of a guest at one site, in the DFT code, 5 runs (156 atoms): 3,032 to 7,006 s each on 32 vCPUs (AMD EPYC, AMD EPYC 9755, Intel Xeon).", "PBEsol search for the perfect crystal's volume, in the DFT code (1 atoms): 7 s on 8 vCPUs (AMD EPYC).", "PBEsol single points on r²SCAN's structures, in the DFT code, 2 runs (156 atoms): 48 to 59 s each on one H100.", "PBEsol single points on r²SCAN's structures, in the DFT code (156 atoms): 2,532 s on 32 vCPUs (AMD EPYC 9755).", "RPBE search for the perfect crystal's volume, in the DFT code (1 atoms): 6 s on 8 vCPUs (AMD EPYC).", "RPBE single points on r²SCAN's structures, in the DFT code (156 atoms): 61 s on one H100.", "RPBE single points on r²SCAN's structures, in the DFT code, 2 runs (156 atoms): 2,482 to 2,498 s each on 32 vCPUs (AMD EPYC 9755)."]}